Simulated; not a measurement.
{"material": "Pnma TiSi(210) on Pnma Ca₂Sn(100)", "family": "metals on semiconductors and insulators", "design": {"substrate": "Ca2Sn", "film": "TiSi", "fit": 1}, "method": "One abrupt interface between two stoichiometric slabs in vacuum, at 0 K, with the film strained to the substrate. Indices are on the axes of each space group's standard setting. Each crystal was relaxed beforehand in r²SCAN+rVV10 in VASP. The learned potential PET-MAD ranked its faces and endings, and with D3 chose the arrangement, and but for magnetic metals and some other magnets set the film's thinning and inner displacements and each slab's far face, which DFT holds as they are. r²SCAN+rVV10 in our DFT code (PAW, 480 eV, dipole correction) relaxed up to 6 Å on each side of the interface, and the same atoms of each slab alone, for up to three pairs of endings. The values are those of the pair with the highest work of separation less the cost of its two cuts, which is the potential's less what the bare slabs gain in DFT. Band edges are those of the unstrained bulk crystals in HSE06, plus any spin–orbit shift from r²SCAN in VASP, lined up by the atoms' potentials in each slab's middle, and followed to the interface along any field there.", "check_against_measurements": {"summary": "The barriers were compared with published measurements on 249 pairs, whatever face was measured and with a pair's two barriers related by its measured gap, and were 0.45 eV off for electrons and 0.53 for holes (root mean square), with the largest misses on wide gaps. Their differences between two substrates under one metal beat predicting none, though for electrons only narrowly without the gaps of over 5 eV, but those between two metals on one substrate didn't: they were 0.44 eV off against 0.38, though 70% of those measured at 0.2 eV or more had the right sign. The works were compared with those of 62 pairs, mostly from liquid drops on ceramics or glass and then raised by 28% (the median by which the solid metals' calculated surface energies exceed their liquids' measured surface tensions), and were 0.76 J/m² too high on average, most of all on nitrides, SiC and diamond, and their differences were worse than predicting none (1.04 against 0.54 J/m²). The dipole is unchecked. Where two metals' barriers were calculated to differ by 0.65 eV or more, the measured difference was typically a third of that, so a ranking of metals is the calculation's, and may not hold in real contacts. The 25 electron barriers that were calculated at 0.6 eV or less, with 1.5 eV or more for holes, were 0.5 eV too low on average. About a fifth of the library was added after this comparison: most of its magnets, ordered alloys and semimetals, every crystal of over 24 atoms, and those with Pr, Nd or a noble gas. Eleven electron barriers with those metals, seven of them Cr's, were then 0.77 eV off, or 0.43 without Cr on BN, which was 2.2 eV too low. Three more were stopped unfinished.", "properties": {"electron barrier": {"bar": "missed, with an error in a change of substrate of 0.63 eV, against a bar of 0.40 and 1.31 for predicting no change", "least_change_taken_as_resolved": "0.65 eV"}, "hole barrier": {"bar": "missed, with an error in a change of substrate of 0.80 eV, against a bar of 0.40 and 1.71 for predicting no change", "least_change_taken_as_resolved": "0.8 eV"}}, "failed": {"a barrier's change between two metals on one substrate": "an error of 0.44 eV, against a bar of 0.40 and 0.38 for predicting no change", "work of separation": "an error in a change of 1.04 J/m², against a bar of 0.45 and 0.54 for predicting no change"}}, "known_limit": "Against measurements of liquid metals on crystals with a gap, this method's works of separation did worse than predicting no change. They are those of ideal, clean faces, and can be many times the measured ones, above all on diamond, SiC and nitrides.", "warnings": ["Nothing tests how far the two crystals would react in time, or whether this interface could be grown. Other faces, endings or oxygen contents can give very different values."], "caution": "Some of these results are doubtful; see the notes after them.", "substrate": {"formula": "Ca2Sn", "space_group": "Pnma", "lattice_lengths_A": [7.907, 5.04, 9.531], "face": "(100)", "cells_in_the_ending": 1, "outer_planes_before_relaxing": "Ca, Ca at 1.1 Å, Sn₂ at 1.8 Å, Ca at 2.5 Å", "on_the_relaxed_bare_face": "each element's outermost atom lies at a depth of 0.0 Å for Ca and 1.1 Å for Sn", "hse06_gap_eV": 0.38, "r2scan_rvv10_gap_without_spin_orbit_coupling_eV": 0.31, "spin_orbit_coupling_included": true, "bare_ionisation_energy_eV": 2.45, "bare_electron_affinity_eV": 2.07}, "film": {"formula": "TiSi", "space_group": "Pnma", "lattice_lengths_A": [6.5, 3.627, 4.988], "face": "(210)", "cells_in_the_ending": 1, "outer_planes_before_relaxing": "Ti₂Si₂, Ti₂Si₂ at 0.7 Å, Ti₂Si₂ at 2.5 Å", "on_the_relaxed_bare_face": "each element's outermost atom lies at a depth of 0.0 Å for Si and 0.4 Å for Ti", "note": "The lattice lengths are the unstrained crystal's, and the bare levels the strained film's.", "bare_work_function_eV": 4.51}, "fit": "1 cell of TiSi(210) on 1 of Ca₂Sn(100), with [001] along [010], in 48.0 Å² and 76 atoms; the film is strained by +1.1% and −2.1% in the plane and +0.2% along its normal", "values": {"electron_barrier_eV": 0.43, "hole_barrier_eV": -0.05, "work_of_separation_J_per_m2": 1.29, "shortest_distance_across_A": 2.76, "interface_dipole_eV": 2.01}, "standard_errors": {"electron_barrier_eV": 0.2, "hole_barrier_eV": 0.2, "interface_dipole_eV": 0.2}, "definitions": {"electron_barrier_eV": "The substrate's conduction edge less the Fermi level.", "hole_barrier_eV": "The Fermi level less the substrate's valence edge.", "work_of_separation_J_per_m2": "The energy to part the interface into two relaxed slabs, with the film still strained.", "shortest_distance_across_A": "The shortest distance between an atom of the substrate and one of the film.", "interface_dipole_eV": "How far joining raises the film's levels against the substrate's, from where a common vacuum level puts them.", "standard_errors": "Rough allowances for tied endings, a field in a slab, charge in r²SCAN's bands or a semimetal's gap on the k-mesh. They aren't statistical, and leave out the method's own error."}, "search": ["the learned potential PET-MAD, with D3's dispersion, relaxed 32 placings, and has a work of separation of 1.48 J/m² for this one", "Ca₂Sn ends, before relaxing and in one cell of its face, in Ca, Ca at 1.1 Å, Sn₂ at 1.8 Å, Ca at 2.5 Å", "TiSi ends, before relaxing and in one cell of its face, in Ti₂Si₂, Ti₂Si₂ at 0.7 Å, Ti₂Si₂ at 2.5 Å"], "other_endings": [], "bonding": "shortest distance across 2.76 Å (Ti–Ca, the film's atom first); contacts within 1.17 times their covalent radii and 0.7 Å of both atoms' shortest: Ti–Ca 4.2 per nm² at 2.76–3.52 Å, Si–Ca 8.3 per nm² at 2.92–3.15 Å, Ti–Sn 4.2 per nm² at 3.20–3.28 Å", "structure": {"cell_A": [[5.04, 0.0, 0.0], [0.0, 9.531, 0.0], [0.0, 0.0, 48.0]], "symbols": "Ca Ca Sn Sn Ca Ca Ca Ca Sn Sn Ca Ca Ca Ca Sn Sn Ca Ca Ca Ca Sn Sn Ca Ca Ca Ca Sn Sn Ca Ca Ca Ca Sn Sn Ca Ca Si Si Ti Ti Ti Ti Si Si Si Si Ti Ti Ti Ti Si Si Si Si Ti Ti Ti Ti Si Si Si Si Ti Ti Ti Ti Si Si Si Si Ti Ti Ti Ti Si Si", "substrate_atoms": 36, "positions_from_the_learned_potential_A": [[1.26, 7.79, 6.64], [1.26, 4.0, 7.13], [3.78, 5.95, 7.77], [1.26, 1.11, 8.19], [3.78, 9.01, 8.88], [3.79, 3.03, 9.77], [1.26, 6.54, 10.23], [1.26, 0.69, 11.33], [3.78, 8.49, 12.03], [1.26, 3.72, 12.04], [3.78, 5.44, 12.77], [3.78, 1.75, 13.83], [1.26, 7.78, 14.19], [1.26, 4.09, 15.25], [3.78, 5.81, 15.98], [1.26, 1.04, 15.99], [3.78, 8.85, 16.72], [3.78, 3.01, 17.79], [1.26, 6.52, 18.14], [1.26, 0.68, 19.21], [3.78, 8.49, 19.94], [1.26, 3.72, 19.95], [3.78, 5.44, 20.68], [3.78, 1.75, 21.74], [1.26, 7.78, 22.1], [1.26, 4.09, 23.16], [3.78, 5.81, 23.89], [1.26, 1.04, 23.9], [3.77, 8.84, 24.71], [3.79, 2.96, 25.52], [1.28, 6.52, 26.04], [1.22, 0.52, 27.21], [3.68, 8.44, 27.89], [1.3, 3.67, 27.61], [3.87, 5.43, 28.45], [3.8, 2.03, 28.89], [4.86, 8.56, 41.36], [3.83, 3.79, 41.36], [3.7, 1.33, 40.89], [4.99, 6.09, 40.89], [2.44, 8.06, 40.49], [1.21, 3.29, 40.49], [1.23, 0.76, 40.65], [2.42, 5.53, 40.64], [4.94, 1.64, 38.76], [3.75, 6.41, 38.76], [3.74, 3.89, 38.67], [4.95, 8.66, 38.67], [2.47, 1.08, 38.17], [1.18, 5.85, 38.17], [1.32, 3.35, 37.99], [2.33, 8.11, 37.99], [4.88, 4.23, 36.37], [3.81, 9.0, 36.37], [3.73, 6.49, 36.22], [4.97, 1.73, 36.22], [2.44, 3.69, 35.74], [1.21, 8.45, 35.74], [1.29, 5.94, 35.6], [2.35, 1.16, 35.62], [4.88, 6.85, 33.96], [3.82, 2.09, 34.04], [3.74, 9.11, 33.78], [4.96, 4.34, 33.78], [2.46, 6.28, 33.32], [1.2, 1.5, 33.33], [1.29, 8.53, 33.13], [2.37, 3.77, 33.16], [4.94, 9.43, 31.33], [3.79, 4.63, 31.35], [3.75, 2.11, 31.65], [4.93, 6.91, 31.44], [2.52, 8.86, 30.87], [1.19, 4.09, 30.9], [1.35, 1.62, 30.65], [2.29, 6.39, 30.72]], "relaxed_positions_A": [[1.26, 7.79, 6.64], [1.26, 4.0, 7.13], [3.78, 5.95, 7.77], [1.26, 1.11, 8.19], [3.78, 9.01, 8.88], [3.79, 3.03, 9.77], [1.26, 6.54, 10.23], [1.26, 0.69, 11.33], [3.78, 8.49, 12.03], [1.26, 3.72, 12.04], [3.78, 5.44, 12.77], [3.78, 1.75, 13.83], [1.26, 7.78, 14.19], [1.26, 4.09, 15.25], [3.78, 5.81, 15.98], [1.26, 1.04, 15.99], [3.78, 8.85, 16.72], [3.78, 3.01, 17.79], [1.26, 6.52, 18.14], [1.26, 0.68, 19.21], [3.78, 8.49, 19.94], [1.26, 3.72, 19.95], [3.78, 5.44, 20.68], [3.78, 1.75, 21.74], [1.26, 7.78, 22.1], [1.26, 4.09, 23.16], [3.78, 5.81, 23.89], [1.26, 1.04, 23.9], [3.77, 8.84, 24.7], [3.78, 2.97, 25.54], [1.29, 6.52, 26.05], [1.23, 0.55, 27.19], [3.68, 8.46, 27.92], [1.29, 3.69, 27.67], [3.86, 5.46, 28.47], [3.8, 2.02, 28.92], [4.86, 8.52, 41.41], [3.83, 3.75, 41.41], [3.7, 1.29, 40.94], [4.99, 6.06, 40.94], [2.44, 8.03, 40.54], [1.21, 3.26, 40.54], [1.23, 0.73, 40.7], [2.42, 5.5, 40.69], [4.94, 1.61, 38.81], [3.75, 6.37, 38.81], [3.74, 3.86, 38.72], [4.95, 8.63, 38.73], [2.46, 1.05, 38.22], [1.18, 5.82, 38.22], [1.32, 3.31, 38.04], [2.33, 8.08, 38.04], [4.88, 4.2, 36.42], [3.81, 8.97, 36.42], [3.72, 6.46, 36.27], [4.96, 1.69, 36.27], [2.44, 3.65, 35.79], [1.21, 8.42, 35.79], [1.29, 5.9, 35.64], [2.35, 1.13, 35.65], [4.89, 6.84, 34.01], [3.81, 2.08, 34.09], [3.74, 9.09, 33.83], [4.97, 4.33, 33.81], [2.47, 6.29, 33.36], [1.2, 1.52, 33.36], [1.29, 8.53, 33.17], [2.38, 3.77, 33.2], [4.95, 9.45, 31.36], [3.78, 4.65, 31.38], [3.77, 2.14, 31.68], [4.93, 6.93, 31.49], [2.52, 8.86, 30.87], [1.19, 4.09, 30.93], [1.36, 1.62, 30.66], [2.28, 6.39, 30.75]], "largest_force_eV_per_A": 0.022}, "notes_on_the_results": {"warnings": ["The Fermi level has reached r²SCAN's own valence band, whose carriers hold it back, so the barriers are less sure. The edges are read just behind the relaxed atoms.", "A negative barrier's size isn't reliable, since the edges were corrected after the charge had settled, and the k-mesh misses the band's extremum. It means that there is little or no barrier, and that the other is about the gap."]}, "run_times": ["structure search with the learned potential PET-MAD and D3 (76 atoms): 273 s on 16 vCPUs (AMD EPYC).", "r²SCAN+rVV10 potentials and edges of a bulk crystal in our DFT code (12 atoms): 7 s on 16 vCPUs (AMD EPYC).", "HSE06 band edges of a bulk crystal in our DFT code (12 atoms): 13 s on 16 vCPUs (AMD EPYC).", "r²SCAN+rVV10 relaxation of a slab in our DFT code, 3 runs (36 to 76 atoms): 23 to 133 s each on 16 vCPUs (AMD EPYC).", "r²SCAN+rVV10 single point of a slab in our DFT code, 3 runs (36 to 76 atoms): 32 to 109 s each on 16 vCPUs (AMD EPYC)."]}